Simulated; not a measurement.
{"series": "Pairs of Zn on a site of Al with a defect on a site of Al in wurtzite AlN, at the charge 0", "what_changes": "the partner", "about": "These values are gathered from the members' own records, and the series may have further members that aren't given here. A pair of members is compared in the methods that have both. The methods disagree on it if two put it in opposite orders, each by more than any stated margin, and it's otherwise too close to tell if one is within that margin. Signs are counted likewise. A percentage is null where the mean size is within the margin. Agreement between methods doesn't show that they're right.", "quantities": [{"quantity": "the relaxation volume, in Å³", "methods_and_checks": ["Plane-wave PAW DFT, from supercells' stresses, with each method on its own lattice. Against measurements, and as a share of their mean size, HSE06 missed the volumes of 12 dopants in Si, Ge, GaAs and diamond by 20% on average, the pressure shifts of 16 levels in Si, Ge, GaAs and InP by 19%, and the traceless dipoles of 6 defects in Si and diamond by 26%, with every clear sign right. Most of those levels' shifts are largely the band's own. No other host was checked, and so no oxide or nitride."], "members": [{"member": "Be on a site of Al", "HSE06": 2.2, "DD-r²SCAN": 2.4, "r²SCAN": 1.1}, {"member": "Ca on a site of Al", "HSE06": 15.7, "DD-r²SCAN": 15.6, "r²SCAN": 15.1}, {"member": "Ge on a site of Al", "HSE06": 4.3, "DD-r²SCAN": 4.0, "r²SCAN": 4.1}, {"member": "Hf on a site of Al", "HSE06": 11.5, "DD-r²SCAN": 11.4, "r²SCAN": 11.2}, {"member": "Li on a site of Al", "HSE06": 8.2, "DD-r²SCAN": 8.3, "r²SCAN": 7.3}, {"member": "Mg on a site of Al", "HSE06": 9.1, "DD-r²SCAN": 9.2, "r²SCAN": 7.9}, {"member": "Si on a site of Al", "HSE06": 0.2, "DD-r²SCAN": 0.1, "r²SCAN": 0.1}, {"member": "Ti on a site of Al", "HSE06": 6.3, "DD-r²SCAN": 6.3, "r²SCAN": 6.3}, {"member": "Y on a site of Al", "HSE06": 15.5, "DD-r²SCAN": 15.5, "r²SCAN": 15.3}, {"member": "Zn on a site of Al", "HSE06": 8.4, "DD-r²SCAN": 8.5, "r²SCAN": 6.4}, {"member": "Zr on a site of Al", "HSE06": 12.0, "DD-r²SCAN": 12.0, "r²SCAN": 11.9}, {"member": "a vacancy of Al", "HSE06": 9.9, "DD-r²SCAN": 9.5, "r²SCAN": 8.9}], "agreement": {"margin": 0.7, "all methods": {"on_each_member's_sign": {"agree": 11, "disagree": 0, "too_close_to_tell": 1}, "on_each_pair's_order": {"agree": 59, "disagree": 0, "too_close_to_tell": 7}}, "DD-r²SCAN against HSE06": {"on_each_member's_sign": {"agree": 11, "disagree": 0, "too_close_to_tell": 1}, "on_each_pair's_order": {"agree": 61, "disagree": 0, "too_close_to_tell": 5}, "mean_difference": -0.0417, "mean_absolute_difference_as_percent_of_the_mean_size": 1.5, "mean_absolute_difference_in_changes_between_members_as_percent_of_their_mean_size": 3.4}, "r²SCAN against HSE06": {"on_each_member's_sign": {"agree": 11, "disagree": 0, "too_close_to_tell": 1}, "on_each_pair's_order": {"agree": 60, "disagree": 0, "too_close_to_tell": 6}, "mean_difference": -0.642, "mean_absolute_difference_as_percent_of_the_mean_size": 7.5, "mean_absolute_difference_in_changes_between_members_as_percent_of_their_mean_size": 12.1}}}]}